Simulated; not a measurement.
{"formula": "FrAgCl4", "space_group": "C2/c", "property": "orbital make-up of the electronic states", "method": {"name": "r²SCAN+rVV10, with Löwdin's projections of the states", "program": "our DFT code", "known_error": "In our tests on 61 crystals, our DFT code and VASP agreed within 0.05 eV on a centre and 1 point on a share nine times in ten, but another choice of orbitals often changes a share by 10 to 60% of itself, and typically moves a centre by 0.1 eV, or by 0.3 for an early metal's d and 0.7 for a metal's p."}, "notes": ["Our DFT code projects the states on free atoms' orbitals, made orthogonal by Löwdin's method, and our own script averages over energy, so counts and shares are approximate.", "A shell's centre is the mean energy of the middle 80% of its filled states, over all its element's atoms, and its marks are the means around their 10% and 90% points. Its count includes its share of the bonds, so a formally empty shell has one too.", "Energies are from the valence-band top, and states are counted down to −12 eV, or −17 for Cl 3p. A shell may have gaps between its marks, so its centre is a mean and needn't be a level. Weight in a distant band can pull a mark far out, and the centre too.", "The shares of the highest filled and the lowest empty state are means over any states that are degenerate with them. Those within 0.3 eV can differ, since a flatter band nearby can outweigh that state.", "The rest of the states lies in shells that aren't named, such as most elements' outer s, or in no orbital, as between the atoms. Most metals' empty p shells aren't projected on, so their neighbours' counts and shares take in part of that weight.", "The values leave out spin–orbit coupling.", "The remaining notes are on the crystal's structure and ground state.", "Nearly all the compounds of Fr from which the hull is built are copies of like elements' compounds, so a missing competing phase is likelier than usual.", "The gap of a halide in r²SCAN+rVV10 is typically 25 to 35% too narrow, by our tests."], "caution": "The crystal's structure or ground state is in some doubt; see the notes after the results.", "values": {"filled_shells": {"Ag 4d": {"electrons_per_atom": 9.2, "centre_eV": -3.75, "lower_mark_eV": -5.0, "upper_mark_eV": -1.3}, "Cl 3p": {"electrons_per_atom": 5.5, "centre_eV": -1.19, "lower_mark_eV": -3.8, "upper_mark_eV": -0.2}}, "shares_within_0.3_eV_of_the_valence_band_top_percent": {"Cl 3p": 94, "Ag 4d": 5, "the rest": 2}, "shares_within_0.3_eV_of_the_conduction_band_bottom_percent": {"Cl 3p": 71, "Ag 4d": 27, "the rest": 3}, "shares_of_the_highest_filled_state_percent": {"Cl 3p": 94, "Ag 4d": 5, "the rest": 1}, "shares_of_the_lowest_empty_state_percent": {"Cl 3p": 69, "Ag 4d": 27, "the rest": 4}}, "structure": {"cell": {"a": 14.492, "b": 6.434, "c": 8.098, "beta": 105.2}, "sites": [["Fr", "4e", 0, 0.1597, 0.25], ["Ag", "4c", 0.25, 0.25, 0], ["Cl", "8f", 0.0913, 0.3478, 0.9111], ["Cl", "8f", 0.207, 0.0454, 0.6281]], "relaxed_in": "r²SCAN+rVV10", "starting_structure": "a guess, made by putting other elements into another crystal's structure, with its cell estimated from like compounds, by learned potentials and a fit to DFT's volumes"}, "ground_state": {"method": "r²SCAN+rVV10", "program": "our DFT code", "energy_above_hull_meV_per_atom": 56, "magnetic_order": "none"}, "notes_on_the_results": {"notes": ["The remaining notes are on the crystal's structure and ground state.", "The crystal's relaxation moved far from the starting structure."]}, "run_times": {"this_property": ["Our DFT code, r²SCAN+rVV10 single point with density of states (12 atoms, 100 k-points, 700-point k-mesh for the density of states): 82 s on 16 vCPUs (Intel Xeon)."]}}